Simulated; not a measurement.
{"formula": "GeSbTe3", "space_group": "R-3", "property": "band gap", "method": {"name": "HSE06, without phonons or spin–orbit coupling, but for the values that name the coupling", "program": "dft"}, "notes": ["The change that spin–orbit coupling makes to the gap is from HSE06 made self-consistent with it.", "In our tests on 16 gaps under 4 eV, HSE06 with the coupling was 0.2 eV narrower than measured on average, and it can be 1 eV narrower in an ionic crystal.", "Coordinates of k are in the reciprocal axes of the conventional cell.", "The remaining notes are on the crystal's structure and ground state.", "The ground state's two gaps alone don't show whether spin–orbit coupling has inverted the bands."], "caution": "Some of these results are doubtful; see the notes after them.", "values": {"band_gap_eV": 0.54, "gap_type": "direct", "valence_top_at": "zone-boundary point k = (0, 0, 1.5)", "conduction_bottom_at": "zone-boundary point k = (0, 0, 1.5)", "least_direct_gap_eV": 0.54, "band_gap_with_spin_orbit_eV": 0.34, "least_direct_gap_with_spin_orbit_eV": 0.34}, "structure": {"cell": {"a": 7.269, "c": 21.449}, "sites": [["Ge", "6c", 0, 0, 0.056], ["Sb", "6c", 0, 0, 0.3337], ["Te", "18f", 0.0024, 0.3421, 0.9079]], "relaxed_in": "r²SCAN+rVV10", "starting_structure": "a guess, made by putting other elements into another crystal's structure, and relaxing or resizing it with learned potentials"}, "ground_state": {"method": "r²SCAN+rVV10", "program": "dft", "energy_above_hull_meV_per_atom": 0, "band_gap_eV": 0.35, "band_gap_with_spin_orbit_eV": 0.2, "magnetic_order": "none"}, "notes_on_the_results": {"notes": ["The valence bands are as high at a point near k = (0.12, −0.06, 1.39), to within 0.01 eV.", "In so narrow a gap the coupling may have inverted the bands, which this calculation doesn't check.", "The remaining notes are on the crystal's structure and ground state.", "An estimate puts this formula's other structure higher. It rests on a stored DFT result in the DFT code's r²SCAN+D4, shifted by a fit to the scale of the DFT code's r²SCAN+rVV10. Only the shift depends on a structure that a learned potential relaxed."], "on_the_method": {"known_error": "In our tests on 27 semiconductors to which it gave under 1 eV, HSE06 missed the measured gap by 0.2 eV on average."}}, "run_times": {"this_property": ["HSE06 single point with band energies, 3 runs (10 atoms): from 33 s (32 k-points, bands at 1 k-point) to 70 s (4×4×4 k-mesh, bands at 1 k-point) on 16 vCPUs (AMD EPYC), summing to 2.5 min.", "HSE06+SOC single point with band energies, 3 runs (10 atoms, 32 k-points): from 2.8 min (bands at 1 k-point) to 5.8 min (bands at 3 k-points) on 32 vCPUs (AMD EPYC), summing to 14 min.", "Together these used 8.1 vCPU-hours."]}}